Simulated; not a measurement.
{"formula": "Ba3HfF10", "space_group": "Cmcm", "property": "effective masses", "method": {"name": "r²SCAN without spin–orbit coupling or phonons, as the bare bands' conductivity masses, averaged over each edge's carriers at 300 K", "program": "The DFT code and BoltzTraP2 26.3.1"}, "notes": ["A carrier's mass is the harmonic mean over directions.", "The distance to the next band is the least at one k-point, among the states within 0.1 eV of the edge.", "A density-of-states mass gives the effective density of states at 300 K, and can lie under the conductivity mass where a band isn't parabolic.", "Coordinates of k are in the reciprocal axes of the conventional cell.", "The remaining notes are on the crystal's structure and ground state.", "The gap of a halide in r²SCAN is typically 25 to 35% too narrow, by our tests."], "caution": "Some of these results are doubtful; see the notes after them.", "structure": {"cell": {"a": 10.964, "b": 13.302, "c": 6.084}, "sites": [["Ba", "4c", 0, 0.1117, 0.25], ["Ba", "8g", 0.2133, 0.3884, 0.25], ["Hf", "4c", 0, 0.68, 0.25], ["F", "8e", 0.1387, 0, 0], ["F", "8f", 0, 0.3976, 0.0394], ["F", "8g", 0.1621, 0.5961, 0.25], ["F", "16h", 0.1165, 0.2315, 0.5412]], "relaxed_in": "r²SCAN", "starting_structure": "a guess, made by putting other elements into another crystal's structure, and relaxing or resizing it with learned potentials"}, "values": {"electron_mass_mₑ": 6.8, "electron_masses_by_direction_mₑ": {"along c": 4.0, "along a": 7.4, "along b": 18}, "electron_density_of_states_mass_mₑ": 6.3, "effective_density_of_conduction_states_at_300_K_per_cm3": 4e+20, "conduction_bottom_at": "Γ", "distance_to_the_next_conduction_band_eV": 0.01, "hole_mass_mₑ": 16, "hole_masses_by_direction_mₑ": {"along c": 9.1, "along a": 23, "along b": 34}, "hole_density_of_states_mass_mₑ": 12, "effective_density_of_valence_states_at_300_K_per_cm3": 1.1e+21, "valence_top_at": "zone-boundary point k = (0, 1, 0)", "distance_to_the_next_valence_band_eV": 0.0}, "ground_state": {"method": "r²SCAN", "program": "dft", "energy_above_hull_meV_per_atom": 4, "magnetic_order": "none"}, "notes_on_the_results": {"on_the_method": {"known_error": "We have no test on bands as narrow as its electrons' and holes', whose masses depend strongly on the functional, and whose real carriers often hop as small polarons."}}, "run_times": {"this_property": ["r²SCAN single point with band energies, 5 runs (28 atoms, 24 k-points): from 13 s (bands at 47 k-points) to 73 s (bands at 320 k-points) on 16 vCPUs (AMD EPYC), summing to 3.2 min.", "r²SCAN single point with band energies (28 atoms, 24 k-points, bands at 1 k-point): 19 s on 4 vCPUs (AMD EPYC).", "BoltzTraP2, band interpolation and Boltzmann transport (28 atoms, 16 bands, 202 irreducible k-points): 5 s on 4 vCPUs (Intel Xeon).", "Together these used 53 vCPU-minutes."]}}